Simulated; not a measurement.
{"formula": "Y10PtIn3", "space_group": "P6_3/mmc", "property": "Bader charges", "method": {"name": "r²SCAN, with Bader's analysis of the density", "program": "our DFT code", "known_error": "In our tests on over 100 crystals, our DFT code's and VASP's mean charges of an element differed by 0.01 e in the median, and by about 0.3 e at most, in perchlorates, where our DFT code's match a calculation with all the electrons."}, "notes": ["Sites are numbered by element in the order of the structure's list, and are given only where an element's atoms differ by 0.05 e or more.", "A Bader charge is not an oxidation state: in a salt it's usually smaller, and in an alloy it also counts how the atoms share the space.", "Our own script averages the atoms' charges, and gives any maximum of the density on a bond between two like atoms of a non-metal or metalloid to those atoms.", "Electrons between the atoms, as in an electride, count as an atom's unless the density has a maximum there.", "The values leave out spin–orbit coupling."], "caution": "The crystal's structure or ground state is in some doubt; see the notes after the results.", "structure": {"cell": {"a": 9.924, "c": 9.622}, "sites": [["Y", "2a", 0, 0, 0], ["Y", "6h", 0.5427, 0.0854, 0.25], ["Y", "12k", 0.2079, 0.4158, 0.0613], ["Pt", "2c", "1/3", "2/3", 0.25], ["In", "6h", 0.8793, 0.7586, 0.25]], "relaxed_in": "r²SCAN", "starting_structure": "a guess, made by putting other elements into another crystal's structure, and relaxing or resizing it with learned potentials"}, "values": {"mean_charges_e": {"Y": 1.06, "Pt": -3.31, "In": -2.24}, "charges_of_unlike_sites_e": {"Y1": 1.24, "Y2": 0.72, "Y3": 1.2}, "mean_basin_volumes_Å3": {"Y": 23.5, "Pt": 41.0, "In": 42.9}, "electrons_outside_the_atoms_per_formula_unit": 0.55}, "ground_state": {"method": "r²SCAN", "program": "our DFT code", "energy_above_hull_meV_per_atom": 8, "magnetic_order": "ferromagnetic", "kind_of_order_is_decided_in_this_method": false}, "notes_on_the_results": {"notes": ["The density has maxima away from the nuclei, whose 0.55 electrons per formula unit belong to no atom.", "The remaining notes are on the crystal's structure and ground state.", "The magnetic order is undecided, since the lowest states are too close to rank with confidence. DFT often gives a metal weak moments that the real one lacks, so this one's may not be real."]}, "run_times": {"this_property": ["Our DFT code, r²SCAN single point with Bader charges (28 atoms, 240 k-points, spin-polarised): 3.6 min on 16 vCPUs (Intel Xeon)."]}}